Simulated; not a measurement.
{"formula": "Sc2Ni2Rh4C", "space_group": "I4/mmm", "property": "Bader charges", "method": {"name": "r²SCAN, with Bader's analysis of the density", "program": "our DFT code", "known_error": "In our tests on over 100 crystals, our DFT code's and VASP's mean charges of an element differed by 0.01 e in the median, and by about 0.3 e at most, in perchlorates, where our DFT code's match a calculation with all the electrons."}, "notes": ["A Bader charge is not an oxidation state: in a salt it's usually smaller, and in an alloy it also counts how the atoms share the space.", "Our own script averages the atoms' charges, and gives any maximum of the density on a bond between two like atoms of a non-metal or metalloid to those atoms.", "Electrons between the atoms, as in an electride, count as an atom's unless the density has a maximum there.", "The remaining notes are on the crystal's structure and ground state.", "r²SCAN can give a metal moments that are too large, or that the real one lacks, and can choose the wrong order."], "values": {"mean_charges_e": {"Sc": 1.61, "Ni": -0.08, "Rh": -0.57, "C": -0.77}, "mean_basin_volumes_Å3": {"Sc": 9.5, "Ni": 12.3, "Rh": 16.9, "C": 7.3}}, "structure": {"cell": {"a": 5.628, "c": 7.484}, "sites": [["Sc", "4d", 0, 0.5, 0.25], ["Ni", "4e", 0, 0, 0.2546], ["Rh", "8h", 0.255, 0.255, 0], ["C", "2a", 0, 0, 0]], "relaxed_in": "r²SCAN", "starting_structure": "a guess, made by putting other elements into another crystal's structure, and relaxing or resizing it with learned potentials"}, "ground_state": {"method": "r²SCAN", "program": "our DFT code", "energy_above_hull_meV_per_atom": 0, "magnetic_order": "ferromagnetic"}, "run_times": {"this_property": ["Our DFT code, r²SCAN single point with Bader charges (9 atoms, 9×9×9 k-mesh, spin-polarised): 58 s on 4 vCPUs (AMD EPYC)."]}}